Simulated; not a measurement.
{"property": "local vibrational modes of a defect", "host": "wurtzite GaN", "formula": "GaN", "defect": "Al on a site of Ga paired with an interstitial N", "symbol": "Al_Ga–N_i", "charge": "+2", "space_group_of_the_host": "P6_3mc", "series": ["Local modes of an interstitial N paired with another defect, in wurtzite GaN", "Local modes of Al_Ga–N_i in wurtzite GaN, by charge", "Local modes of Al_Ga–N_i(+2) across hosts"], "method": "Every value is calculated by DFT, and not measured, in the plane-wave PAW program VASP 6.6.1, and is in the meta-GGA r²SCAN unless it's under another method's name. The cell has 156 sites, on the lattice of r²SCAN in our DFT code, with one mean-value k-point, a cutoff of 500 eV and the PAW files Al, Ga_d_GW and N_GW_new. Its charge has a uniform background, and its forces no correction for that. Each run began with a rough one in PBEsol, from neutral atoms, whose mismatch in charge can set off a BRMIX warning there. The form and spin that it starts from were the lowest at this charge in HSE06, in a search of many sites, shapes and spins in our DFT code, on an earlier build, in which this charge is stable for some Fermi levels. That leaves out states whose carrier spreads into the host's bands. Such a search misses a lower form in about 4% of cases. r²SCAN relaxed that start, and moved each light atom (N#1 and Al#2) by ±0.02 Å along three axes. The other force constants began as the perfect supercell's in r²SCAN, with guessed springs for new bonds. Those that a local mode needs were then calculated, by further moves along it, until at least 95% of it lay along calculated moves. That analysis is by our own code. To compare methods, r²SCAN, the screened hybrid HSE06 and the GGAs PBEsol and RPBE were each set to relax the defect in a cell of 72 sites with one k-point, and to move it there along the highest of those modes, up to three (only the highest of a degenerate set), allowing for a small change in their shape. All keep that one lattice. Each method's own would change its values. There is no dispersion term, spin–orbit coupling, temperature or zero-point expansion of the lattice.", "lab_check": "For modes of heavier atoms, r²SCAN passed a check against 45 measured lines in semiconductors, with none in an oxide. It found no mode for one. Its harmonic values of the rest were 2.0% off on average and 9% at worst, and its changes between defects in one host were 8% off, with the right sign in 269 of the 270 that were over 3%. HSE06 was about 2% off, and PBEsol and RPBE 3 to 4% too low. Over both H and heavier atoms, 45 isotope shifts were 4.6% off. Most of the measured lines were read in abstracts, reviews and tables, and no mode in a gap of the host's bands was among them.", "known_error": "Most defects' modes in such crystals differ by under 3% between this cell and a smaller one. But among those for which the smaller was given up, as here, they differed by up to 15%, and no cell larger than this one was tried. Harder PAW files at 950 eV changed 115 defects' modes by 0.5% on average and 7% at most. Moving every atom changed three defects' by at most 0.2%. A mode near a band's edge can count as local in one cell and not in another, and one can be missed if it's weakly localised, above all in a gap, or if it lies mostly on a displaced neighbour. Under 1,000 cm⁻¹ HSE06's values, which come from its forces, are now and then rough. ", "definitions": "A local mode here lies outside the perfect crystal's phonon bands (over 1% above their top, or in a gap and 2.5% clear of them), and has at least 30% of its kinetic energy on the light atoms and their neighbours. The defect's other atoms may have modes of their own, which are given apart, and only where they were calculated and lie over 2% above the bands. The point group is that of the atoms within about 3 Å of the defect, to 0.05 Å. Modes that it makes degenerate are given as one, at their mean, since the cell's shape and its k-points can split them, and can lower the point group too. Wavenumbers are harmonic unless they're called anharmonic, and are for each element's commonest isotope. Whether a mode shows in infrared absorption or Raman scattering isn't calculated. A light atom's force constants and own wavenumbers are with every other atom held, along its three principal axes, and aren't lines of a spectrum. Its quartiles are those of the wavenumbers among which its kinetic energy along that axis is shared once all atoms move. Inside the host's bands these are rough, since they rest mostly on the perfect crystal's force constants, and are no sharp lines. A small v is a vacancy.", "notes": ["In the search this charge was not stable in r²SCAN, so it may not occur in equilibrium.", "A smaller cell, of 72 sites, was tried first and given up. A light atom's bond came out 1.0% off the search's.", "HSE06 has no values, as by our test it relaxed to another structure, or put the unpaired electrons elsewhere.", "PBEsol has no values, as by our test it relaxed to another structure, or put the unpaired electrons elsewhere."], "structure_in_r²SCAN": {"shape": "One Al lies 0.60 Å from a 4-fold site of Ga, with 4 N at 1.84 to 1.90 Å. One N lies 0.72 Å from a 4-fold site of N, with 1 N at 1.18 Å and 1 Al at 1.90 Å. Those two atoms are 1.90 Å apart. Of the host's other atoms, these have drawn apart: Ga–N from 1.95 to 2.62 Å.", "point_group": "C1", "atoms_Å": {"N#1": "0.000 0.000 0.000", "Al#2": "0.192 -0.156 -1.887", "N#3": "0.174 -0.583 1.010", "N#4": "0.184 1.677 -2.055", "N#5": "1.760 -1.128 -1.982", "N#6": "-1.391 -1.125 -1.985", "Ga#7": "3.352 -0.223 -1.310", "N#8": "0.184 -0.210 -4.465", "Ga#9": "1.769 2.541 -1.334", "Ga#10": "-1.406 2.541 -1.334"}, "largest_force_left_eV/Å": 0.01}, "electrons_in_r²SCAN": {"net_spin_μB": 1, "moments_in_the_atoms'_spheres_μB": {"N#1": 0.4, "N#3": 0.19}, "least_gap_within_one_spin_at_the_k_point_eV": 1.03, "energies_of_other_net_spins_above_it_unrelaxed_with_72_sites_and_one_k_point_eV": {"3 μB": 1.53}}, "top_of_the_host's_phonon_bands_in_r²SCAN": "742 cm⁻¹, from the force constants of a perfect cell of 156 sites. Those lack the long-range field of the longest longitudinal optical waves, which may lie higher, or in a gap. Without that field a gap among the optical bands can also close, and a mode in it then isn't listed.", "local_modes": [{"r²SCAN_wavenumber_cm⁻¹": 1882, "degeneracy": 1, "lies": "154% above the host's phonon bands", "motion": "It mainly stretches N#3–N#1.", "shares_of_its_kinetic_energy": {"N#1": 0.52, "N#3": 0.47}, "moves_for_a_longest_of_1": {"N#1": "-0.13 0.47 -0.87", "N#3": "0.14 -0.47 0.81"}, "changes_of_bonds_with_those_moves": {"N#1–N#3": 1.95, "N#1–Al#2": -0.83}, "direction_of_N#1's_move": "29° from the c axis", "isotopes_in_r²SCAN": [{"change": "¹⁵N in place of ¹⁴N at N#1", "wavenumber_cm⁻¹": 1849, "shift_cm⁻¹": -33.0}, {"change": "¹⁵N in place of ¹⁴N at N#3", "wavenumber_cm⁻¹": 1852, "shift_cm⁻¹": -29.9}], "by_method_with_72_sites_and_one_k_point_cm⁻¹": {"r²SCAN": 1853, "RPBE": 1763}, "methods'_range_as_%_of_their_mean": 5.0}, {"r²SCAN_wavenumber_cm⁻¹": 794, "degeneracy": 1, "lies": "7% above the host's phonon bands", "shares_of_its_kinetic_energy": {"N#4": 0.38, "Al#2": 0.25, "N#5": 0.18, "N#6": 0.02}, "moves_for_a_longest_of_1": {"Al#2": "0.14 -0.56 0.03", "N#4": "-0.01 1.00 0.00", "N#5": "-0.54 0.40 -0.09", "N#6": "0.16 0.18 -0.03"}, "changes_of_bonds_with_those_moves": {"Al#2–N#4": 1.56, "Al#2–N#5": -1.08, "Al#2–N#6": -0.4}, "direction_of_Al#2's_move": "87° from the c axis", "isotopes_in_r²SCAN": [{"change": "¹⁵N in place of ¹⁴N at N#4", "wavenumber_cm⁻¹": 786, "shift_cm⁻¹": -8.0}], "by_method_with_72_sites_and_one_k_point_cm⁻¹": {"r²SCAN": 802, "RPBE": 793}, "methods'_range_as_%_of_their_mean": 1.0}, {"r²SCAN_wavenumber_cm⁻¹": 774, "degeneracy": 1, "lies": "4% above the host's phonon bands, but so near them that the longest longitudinal optical waves, which the cell lacks, may reach it", "shares_of_its_kinetic_energy": {"N#5": 0.28, "N#6": 0.24, "Al#2": 0.21, "N#4": 0.06}, "moves_for_a_longest_of_1": {"Al#2": "0.59 0.15 -0.03", "N#4": "-0.10 -0.45 -0.02", "N#5": "-0.88 0.46 -0.14", "N#6": "-0.78 -0.47 0.08", "N#8": "-0.04 -0.01 0.04"}, "changes_of_bonds_with_those_moves": {"Al#2–N#4": -0.6, "Al#2–N#5": -1.4, "Al#2–N#6": 1.49}, "direction_of_Al#2's_move": "88° from the c axis", "by_method_with_72_sites_and_one_k_point_cm⁻¹": {"r²SCAN": 783, "RPBE": 775}, "methods'_range_as_%_of_their_mean": 1.0}, {"r²SCAN_wavenumber_cm⁻¹": 520, "degeneracy": 1, "lies": "in the gap between the host's phonon bands, from 342 to 538 cm⁻¹", "shares_of_its_kinetic_energy": {"N#8": 0.29, "Al#2": 0.19, "N#1": 0.09, "N#3": 0.07, "N#6": 0.06, "N#5": 0.05}, "moves_for_a_longest_of_1": {"N#1": "-0.17 0.03 0.54", "Al#2": "0.04 0.03 -0.58", "N#3": "0.14 -0.12 0.46", "N#4": "0.01 -0.09 -0.17", "N#5": "-0.02 0.08 -0.40", "N#6": "0.13 0.12 -0.41", "N#8": "0.02 0.01 -1.00"}, "changes_of_bonds_with_those_moves": {"N#1–Al#2": 1.14, "Al#2–N#4": -0.16, "Al#2–N#6": -0.13}, "isotopes_in_r²SCAN": [{"change": "¹⁵N in place of ¹⁴N at N#1", "wavenumber_cm⁻¹": 519, "shift_cm⁻¹": -1.6}, {"change": "¹⁵N in place of ¹⁴N at N#8", "wavenumber_cm⁻¹": 515, "shift_cm⁻¹": -5.2}]}, {"r²SCAN_wavenumber_cm⁻¹": 469, "degeneracy": 1, "lies": "in the gap between the host's phonon bands, from 342 to 538 cm⁻¹", "shares_of_its_kinetic_energy": {"N#8": 0.26, "Al#2": 0.2, "N#1": 0.19, "N#3": 0.17}, "moves_for_a_longest_of_1": {"N#1": "-0.22 -0.02 0.84", "Al#2": "0.08 0.02 -0.63", "N#3": "0.33 -0.21 0.73", "N#4": "0.01 0.08 0.16", "N#5": "0.09 -0.02 0.20", "N#6": "0.05 0.04 0.25", "N#8": "0.01 0.03 1.00"}, "changes_of_bonds_with_those_moves": {"N#1–Al#2": 1.49}, "direction_of_Al#2's_move": "8° from the c axis", "isotopes_in_r²SCAN": [{"change": "¹⁵N in place of ¹⁴N at N#1", "wavenumber_cm⁻¹": 466, "shift_cm⁻¹": -3.2}]}, {"r²SCAN_wavenumber_cm⁻¹": 444, "degeneracy": 1, "lies": "in the gap between the host's phonon bands, from 342 to 538 cm⁻¹", "motion": "It's mostly a motion of other atoms, with under a tenth of its kinetic energy on N#1 and Al#2.", "shares_of_its_kinetic_energy": {"N#3": 0.82}, "moves_for_a_longest_of_1": {"N#1": "-0.04 0.03 0.03", "Al#2": "0.02 -0.04 -0.07", "N#3": "-0.97 0.07 0.23", "N#8": "0.01 -0.01 0.06"}, "changes_of_bonds_with_those_moves": {"N#1–Al#2": 0.12}, "isotopes_in_r²SCAN": [{"change": "¹⁵N in place of ¹⁴N at N#3", "wavenumber_cm⁻¹": 432, "shift_cm⁻¹": -12.4}]}, {"r²SCAN_wavenumber_cm⁻¹": 400, "degeneracy": 1, "lies": "in the gap between the host's phonon bands, from 342 to 538 cm⁻¹", "shares_of_its_kinetic_energy": {"Al#2": 0.46, "N#4": 0.11, "Ga#10": 0.06, "Ga#9": 0.06, "N#1": 0.04, "N#5": 0.04, "N#6": 0.03}, "moves_for_a_longest_of_1": {"N#1": "0.06 0.41 0.08", "Al#2": "0.00 -1.00 -0.09", "N#3": "0.11 -0.07 -0.20", "N#4": "0.02 -0.68 0.00", "N#5": "0.22 -0.34 -0.05", "N#6": "-0.20 -0.31 -0.02", "N#8": "0.00 -0.06 0.02", "Ga#9": "0.16 0.16 0.06", "Ga#10": "-0.16 0.16 0.05"}, "changes_of_bonds_with_those_moves": {"N#1–Al#2": 0.29, "Al#2–N#4": 0.31, "Al#2–N#5": -0.16, "Al#2–N#6": -0.19}, "direction_of_Al#2's_move": "85° from the c axis", "isotopes_in_r²SCAN": [{"change": "¹⁵N in place of ¹⁴N at N#1", "wavenumber_cm⁻¹": 399, "shift_cm⁻¹": -0.6}]}, {"r²SCAN_wavenumber_cm⁻¹": 381, "degeneracy": 1, "lies": "in the gap between the host's phonon bands, from 342 to 538 cm⁻¹", "shares_of_its_kinetic_energy": {"Al#2": 0.45, "N#6": 0.08, "N#5": 0.08, "Ga#7": 0.08}, "moves_for_a_longest_of_1": {"N#1": "0.00 -0.05 -0.12", "Al#2": "0.99 0.01 0.10", "N#3": "0.02 -0.01 -0.09", "N#4": "0.15 0.00 0.00", "N#5": "0.53 -0.23 -0.12", "N#6": "0.53 0.22 0.13", "Ga#7": "-0.25 -0.04 -0.04", "Ga#9": "-0.04 -0.08 -0.01", "Ga#10": "-0.04 0.08 0.01"}, "changes_of_bonds_with_those_moves": {"N#1–Al#2": -0.12, "Al#2–N#5": -0.26, "Al#2–N#6": 0.28}, "direction_of_Al#2's_move": "84° from the c axis"}], "light_atoms_in_r²SCAN": [{"atom": "N#1", "neighbours_Å": {"N#3": 1.18, "Al#2": 1.903}, "angle_between_them_°": 143, "principal_axes": [{"axis": "0.11 -0.46 0.88", "force_constant_eV/Å²": 99.1, "own_wavenumber_cm⁻¹": 1387, "quartiles_cm⁻¹": [340, 1880, 1880]}, {"axis": "-0.35 0.81 0.47", "force_constant_eV/Å²": 4.04, "own_wavenumber_cm⁻¹": 280, "quartiles_cm⁻¹": [190, 240, 300]}, {"axis": "0.93 0.36 0.07", "force_constant_eV/Å²": 2.2, "own_wavenumber_cm⁻¹": 207, "quartiles_cm⁻¹": [130, 180, 230]}]}, {"atom": "Al#2", "neighbours_Å": {"N#4": 1.84, "N#5": 1.847, "N#6": 1.859, "N#1": 1.903}, "principal_axes": [{"axis": "0.14 -0.99 0.04", "force_constant_eV/Å²": 27.2, "own_wavenumber_cm⁻¹": 524, "quartiles_cm⁻¹": [400, 400, 770]}, {"axis": "0.99 0.14 -0.10", "force_constant_eV/Å²": 24.5, "own_wavenumber_cm⁻¹": 497, "quartiles_cm⁻¹": [380, 380, 670]}, {"axis": "0.10 0.05 0.99", "force_constant_eV/Å²": 14.1, "own_wavenumber_cm⁻¹": 377, "quartiles_cm⁻¹": [170, 330, 470]}]}], "bonds_by_method_with_72_sites_and_one_k_point_Å": {"N#1–N#3": {"r²SCAN": 1.184, "RPBE": 1.198}, "mean from Al#2 to N#4, N#5, N#6 and N#1": {"r²SCAN": 1.864, "RPBE": 1.869}}, "host_crystal": {"primitive_cell_Å": ["3.1839 0.0000 0.0000", "-1.5920 2.7574 0.0000", "0.0000 0.0000 5.1846"], "supercell_matrices": {"156 sites": [[3, -1, 1], [-2, -3, 2], [1, -2, -2]], "72 sites": [[-2, 1, 1], [2, -1, 1], [3, 3, 1]]}}, "run_times": ["r²SCAN relaxation, force constants and local modes, in VASP, in the small cell (73 atoms): 10,441 s on 16 vCPUs (Intel Xeon).", "r²SCAN relaxation, force constants and local modes, in VASP, in the main cell (157 atoms): 22,869 s on 32 vCPUs (AMD EPYC).", "r²SCAN relaxation and displacements, in VASP, in the small cell (73 atoms): 4,698 s on 16 vCPUs (AMD EPYC).", "HSE06 relaxation and displacements, in VASP, in the small cell (73 atoms): 5,716 s on 32 vCPUs (Intel Xeon).", "PBEsol relaxation and displacements, in VASP, in the small cell (73 atoms): 2,236 s on 16 vCPUs (Intel Xeon).", "RPBE relaxation and displacements, in VASP, in the small cell (73 atoms): 1,923 s on 16 vCPUs (AMD EPYC).", "r²SCAN single point at another spin, in VASP, in the small cell (73 atoms): 301 s on 16 vCPUs (AMD EPYC)."]}